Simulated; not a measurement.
{"formula": "CmTaO4", "space_group": "P2/c", "property": "effective masses", "method": {"name": "r²SCAN without spin–orbit coupling or phonons, as the bare bands' conductivity masses, averaged over each edge's carriers at 300 K", "program": "The DFT code and BoltzTraP2 26.3.1"}, "notes": ["A carrier's mass is the harmonic mean over directions.", "The distance to the next band is the least at one k-point, among the states within 0.1 eV of the edge.", "The moments are held in their order, which a real crystal may have lost at 300 K. Another order, even of nearly the same energy, can halve or double a heavy mass.", "In reality an actinide's 5f bands are much changed by spin–orbit coupling and by correlation, which are left out, so the figures for any edge that is made of them are only a rough guide.", "Coordinates of k are in the reciprocal axes of the conventional cell.", "The remaining notes are on the crystal's structure and ground state.", "Nearly all the compounds of Cm from which the hull is built are copies of like elements' compounds, so a missing competing phase is likelier than usual.", "In a wide-gap oxide of Ti, V, Nb, Ta, Mo or W, the gap in r²SCAN is typically 0 to 15% below the measured edge of absorption, by our tests.", "With spin–orbit coupling a gap in r²SCAN is usually too narrow, so it needn't be nearer the real one than the gap without.", "r²SCAN can choose the wrong magnetic order, or give one to a crystal that really has none."], "caution": "Some of these results are doubtful; see the notes after them.", "values": {"electron_mass_mₑ": 2.7, "electron_masses_by_direction_mₑ": {"at 8° from [10−1]": 1.4, "along b": 3.5, "at 10° from [101]": 8.6}, "electron_density_of_states_mass_mₑ": 4.4, "effective_density_of_conduction_states_at_300_K_per_cm3": 2.3e+20, "conduction_bottom_at": "near k = (0.37, 0.5, 0.38)", "distance_to_the_next_conduction_band_of_its_spin_eV": 0.12, "hole_mass_mₑ": 14, "hole_masses_by_direction_mₑ": {"along c": 8.8, "along b": 18, "normal to the bc plane": 23}, "hole_density_of_states_mass_mₑ": 17, "effective_density_of_valence_states_at_300_K_per_cm3": 1.8e+21, "valence_top_at": "near k = (0.1, 0, 0.07)", "distance_to_the_next_valence_band_of_its_spin_eV": 0.03}, "structure": {"cell": {"a": 5.229, "b": 5.59, "c": 5.41, "beta": 96.72}, "sites": [["Cm", "2e", 0, 0.2341, 0.25], ["Ta", "2f", 0.5, 0.6875, 0.25], ["O", "4g", 0.2557, 0.0927, 0.6097], ["O", "4g", 0.2751, 0.4367, 0.993]], "relaxed_in": "r²SCAN", "starting_structure": "a guess, made by putting other elements into another crystal's structure, with its cell estimated from like compounds, by learned potentials and a fit to DFT's volumes"}, "ground_state": {"method": "r²SCAN", "program": "dft", "energy_above_hull_meV_per_atom": 0, "magnetic_order": "antiferromagnetic"}, "notes_on_the_results": {"on_the_method": {"known_error": "We have no test on magnets or on bands as narrow as its holes', whose masses depend strongly on the functional, and whose real carriers often hop as small polarons."}}, "run_times": {"this_property": ["r²SCAN single point with band energies, 6 runs (12 atoms, 240 k-points, spin-polarised): from 40 s (bands at 238 k-points) to 1.9 min (bands at 291 k-points) on 16 vCPUs, summing to 6.5 min.", "BoltzTraP2, band interpolation and Boltzmann transport (12 atoms, 18 bands, 599 irreducible k-points): 11 s on 4 vCPUs (AMD EPYC).", "Together these used 1.8 vCPU-hours."]}}